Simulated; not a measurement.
{"property": "how strain changes a point defect's energies", "host": "quartz-type GeO2", "formula": "GeO2", "defect": "Al on a site of Ge paired with an interstitial H", "symbol": "Al_Ge–H_i", "method": "Plane-wave PAW DFT, in a supercell of 126 sites with one k-point away from Γ, Gaussian smearing of 0.01 eV and no symmetry, at 0 K and without vibrations, dispersion or spin–orbit coupling. Each charge starts from its own lowest site, structure and spin, which a search of many sites, rebonded shapes and random moves had found in r²SCAN and HSE06, without strain and with an older build. HSE06 relaxed the atoms to 0.005 eV/Å without strain, and to 0.01 at each strain of the series. DD-r²SCAN, r²SCAN and HSEsol each moved the atoms again, without strain. Each method has its own lattice and elastic constants, and its cutoff's middle is 510 eV in HSE06, 570 eV in DD-r²SCAN, 570 eV in r²SCAN and 570 eV in HSEsol. DD-r²SCAN is a dielectric-dependent global hybrid on r²SCAN, whose 33.9% of exact exchange is the inverse of r²SCAN's optical permittivity. Each relaxed cell was searched for lower electronic states, with an open shell's net spin held. A strained one starts from the unstrained structure and magnetic order, so another form may come lower under strain. Dipoles come from the stress less the perfect supercell's, averaged over the defect's own symmetry. Charged formation energies have Kumagai and Oba's correction, with r²SCAN's static permittivity and its slope in the strain. Their dipoles take the band edge's own slope, in place of the program's estimated offset.", "known_error": "Against measurements, and as a share of their mean size, HSE06 missed the volumes of 12 dopants in Si, Ge, GaAs and diamond by 20% on average, the pressure shifts of 16 levels in Si, Ge, GaAs and InP by 19%, and the traceless dipoles of 6 defects in Si and diamond by 26%, with every clear sign right. Most of those levels' shifts are largely the band's own. No other host was checked, and so no oxide or nitride.", "definitions": "Strain and stress are positive in tension. The conventional cell's a lies along x and its b in the plane of x and y, and tensors are listed as xx, yy, zz, yz, xz and xy. The elastic dipole is minus the formation energy's slope in the strain, with the atoms' chemical potentials fixed. The relaxation volume is that energy's slope in the pressure, where 1 Å³ is 6.24 meV/GPa. It's the crystal's change of volume at a fixed number of sites. An atom's listed neighbours are only its nearest, and may leave out bonds that are over about a tenth longer. A charged defect's values depend on where its electrons go, and have the Fermi level tied to the valence band's top unless they name the conduction band. Where a strain splits either edge, dipoles and slopes take its mean, while the series takes the highest valence state and the lowest conduction one. Under biaxial strain the crystal is a film on the named plane with a free face, and under uniaxial stress a bar along the named direction with free sides, both by linear elasticity. Slopes are for the printed orientation under each equivalent plane or direction. The series takes at each sign the one that lowers the energy most, as if the defect could turn. Each charge is oriented and turned by itself, so the difference of two charges' printed slopes needn't be a level's. The values hold only for the printed form and its copies under the host's symmetry. Any form on an unlike site or along an unlike bond wasn't strained, though it can lie close in energy and have slopes of the other sign.", "notes": ["All the methods share a supercell and k-point that needn't have the host's symmetry. Where an unpaired electron has nearly equal orbitals to choose from, that can pick one or turn the dipole.", "r²SCAN has no value for the charge +1, since its spin was shared out differently."], "host_crystal": {"space_group": "P3_121", "a_b_c_Å": {"HSE06": [5.066, 5.066, 5.698], "DD-r²SCAN": [4.996, 4.996, 5.633], "r²SCAN": [4.987, 4.987, 5.675], "HSEsol": [4.993, 4.993, 5.645]}, "volume_per_atom_Å3": {"HSE06": 14.07, "DD-r²SCAN": 13.53, "r²SCAN": 13.58, "HSEsol": 13.54}, "bulk_modulus_GPa": {"HSE06": 37, "DD-r²SCAN": 39, "r²SCAN": 40, "HSEsol": 36}, "elastic_constants_in_HSE06_GPa": {"C11": 62, "C12": 19, "C13": 22, "C14": -3, "C24": 3, "C33": 99, "C44": 37, "C56": -3, "C66": 22}, "band_gap_eV": {"HSE06": 5.51, "DD-r²SCAN": 7.84, "r²SCAN": 4.22, "HSEsol": 5.58}, "gap_under_pressure_meV_per_GPa": {"HSE06": 56.0, "DD-r²SCAN": 51.3, "r²SCAN": 41.7, "HSEsol": 44.3}, "dipole_to_add_per_unit_charge_for_the_conduction_band_in_HSE06_eV": [2.2, 2.2, 1.5, 0.0, 0.0, 0.0]}, "states": [{"charge": 1, "net_spin_μB": 1, "structure_in_HSE06": {"point_group_within_0.04_Å": "1", "in_words": "One H lies between the sites, with 1 O at 0.98 Å. One Al has 4 O at 1.69 to 1.83 Å, and lies 0.20 Å from a site of Ge, which in the perfect crystal has 4 neighbours at a mean 1.74 Å. The host's other largest moves are O by 0.41 Å. The largest moments, in μB, are 0.76 on O.", "nearest_atoms_Å": ["Al -0.15 1.10 0.40", "H 0.17 -1.07 -0.43", "O -0.63 -0.51 -0.31", "O 1.31 0.79 1.20", "O -0.42 2.27 -0.80", "O -1.31 1.65 1.71"]}, "Bader_charges_and_volumes_in_HSE06": "H +0.66 e and 1.9 Å³; Al +2.58 e and 3.6 Å³; the perfect host's Ge +2.60 e and 7.5 Å³; the perfect host's O -1.30 e and 17.3 Å³", "elastic_dipole_eV": {"HSE06": [-0.7, 1.0, 2.0, 0.6, 1.4, 1.2], "DD-r²SCAN": [-0.6, 0.9, 2.5, 0.4, 1.3, 1.4], "HSEsol": [-1.1, 0.7, 1.5, 0.7, 1.8, 1.4]}, "relaxation_volume_Å3": {"HSE06": 2.2, "DD-r²SCAN": 2.4, "HSEsol": 0.5}, "relaxation_volume_with_the_Fermi_level_at_the_conduction_band_Å3": {"HSE06": 11.2, "DD-r²SCAN": 10.6, "HSEsol": 7.6}, "slopes_of_the_formation_energy": {"meV_per_%_of_biaxial_strain": {"(0 0 1)": {"HSE06": 6, "DD-r²SCAN": 8, "HSEsol": 10}}, "meV_per_%_of_strain_under_uniaxial_stress": {"[1 0 0], [0 1 0]": {"HSE06": 12, "DD-r²SCAN": 13, "HSEsol": 15}, "[1 1 0]": {"HSE06": -17, "DD-r²SCAN": -18, "HSEsol": -19}}}}, {"charge": 0, "net_spin_μB": 0, "structure_in_HSE06": {"point_group_within_0.1_Å": "1", "in_words": "One Al has 3 O at 1.71 to 1.72 Å and 1 O at 1.90 Å, and lies on a site of Ge, which in the perfect crystal has 4 neighbours at a mean 1.74 Å. One H lies between the sites, with 1 O at 0.97 Å.", "nearest_atoms_Å": ["Al 0.56 0.92 -0.58", "H -0.50 -0.93 0.55", "O 0.34 -0.47 0.71", "O -0.02 2.34 0.17", "O -0.39 0.24 -1.85", "O 2.23 0.98 -0.97"]}, "Bader_charges_and_volumes_in_HSE06": "Al +2.58 e and 3.6 Å³; H +0.65 e and 2.1 Å³", "elastic_dipole_eV": {"HSE06": [1.6, 1.2, 1.3, 0.2, -1.2, -1.5], "DD-r²SCAN": [1.5, 1.1, 1.2, 0.2, -1.2, -1.5], "r²SCAN": [1.4, 0.9, 1.2, 0.1, -1.2, -1.6], "HSEsol": [1.2, 1.0, 1.2, 0.1, -1.3, -1.7]}, "relaxation_volume_Å3": {"HSE06": 6.0, "DD-r²SCAN": 5.2, "r²SCAN": 4.7, "HSEsol": 4.8}, "slopes_of_the_formation_energy": {"meV_per_%_of_biaxial_strain": {"(0 0 1)": {"HSE06": -23, "DD-r²SCAN": -20, "r²SCAN": -18, "HSEsol": -17}}, "meV_per_%_of_strain_under_uniaxial_stress": {"[1 0 0]": {"HSE06": -11, "DD-r²SCAN": -10, "r²SCAN": -9, "HSEsol": -7}, "[1 1 0]": {"HSE06": 10, "DD-r²SCAN": 12, "r²SCAN": 14, "HSEsol": 15}, "[0 1 0]": {"HSE06": -24, "DD-r²SCAN": -24, "r²SCAN": -23, "HSEsol": -25}}}}], "levels": [{"transition": "(+1/0)", "above_the_valence_band_eV": {"HSE06": 0.6, "DD-r²SCAN": 1.86, "HSEsol": 0.59}, "growth_of_its_distance_from_the_valence_band_meV_per_GPa": {"HSE06": 24, "DD-r²SCAN": 18, "HSEsol": 27}, "growth_of_its_distance_from_the_conduction_band_meV_per_GPa": {"HSE06": 32, "DD-r²SCAN": 34, "HSEsol": 17}}], "agreement_of_the_methods": "Each of the defect's volumes and slopes has 3 to 4 methods. Of the 12 that aren't close to zero, they agree on every sign, and their range is a median 33% of the largest size. They agree on the order of the charges' volumes.", "series_in_HSE06": {"hydrostatic_pressure": {"volume_change_%": [-1.5, 0.0, 1.5], "pressure_GPa": [0.57, 0.0, -0.55], "band_gap_eV": [5.543, 5.513, 5.48], "charge_+1": {"change_in_formation_energy_meV": [9, 0, -10], "the_same_at_the_conduction_band_meV": [39, 0, -43], "mean_distance_from_H_to_its_1_nearest_O_Å": [0.983, 0.982, 0.98], "mean_distance_from_Al_to_its_4_nearest_O_Å": [1.76, 1.761, 1.762]}, "charge_0": {"change_in_formation_energy_meV": [21, 0, -23], "mean_distance_from_Al_to_its_4_nearest_O_Å": [1.761, 1.762, 1.763], "mean_distance_from_H_to_its_1_nearest_O_Å": [0.976, 0.975, 0.974]}, "(+1/0)_above_the_valence_band_eV": [0.609, 0.597, 0.584]}, "biaxial_strain_on_(0 0 1)": {"strain_%": [-2.0, -1.0, 0.0, 1.0, 2.0], "stress_GPa": [-1.51, -0.73, 0.0, 0.7, 1.36], "volume_change_per_unit_strain": 1.55, "band_gap_eV": [5.557, 5.546, 5.513, 5.474, 5.432], "rise_of_the_valence_top_beyond_its_mean_slope_meV": [26, 3, 0, 0, 0], "charge_+1": {"change_in_formation_energy_meV": [7, -4, 0, 2, 0], "the_same_at_the_conduction_band_meV": [51, 29, 0, -37, -81], "mean_distance_from_H_to_its_1_nearest_O_Å": [0.985, 0.983, 0.982, 0.98, 0.978], "mean_distance_from_Al_to_its_4_nearest_O_Å": [1.759, 1.76, 1.761, 1.762, 1.763]}, "charge_0": {"change_in_formation_energy_meV": [39, 21, 0, -25, -55], "mean_distance_from_Al_to_its_4_nearest_O_Å": [1.76, 1.761, 1.762, 1.763, 1.764], "mean_distance_from_H_to_its_1_nearest_O_Å": [0.977, 0.976, 0.975, 0.974, 0.973]}, "(+1/0)_above_the_valence_band_eV": [0.628, 0.622, 0.597, 0.569, 0.542]}, "uniaxial_stress_along_[1 0 0]_unless_another_is_named": {"strain_%": [-1.0, 0.0, 1.0], "stress_GPa": [-0.52, 0.0, 0.54], "volume_change_per_unit_strain": 0.58, "band_gap_eV": [5.525, 5.513, 5.498], "charge_+1": {"direction": ["[1 0 0]", null, "[1 1 0]"], "change_in_formation_energy_meV": [-12, 0, -17], "the_same_at_the_conduction_band_meV": [0, 0, -32], "mean_distance_from_H_to_its_1_nearest_O_Å": [0.983, 0.982, 0.983], "mean_distance_from_Al_to_its_4_nearest_O_Å": [1.76, 1.761, 1.762]}, "charge_0": {"direction": ["[1 1 0]", null, "[0 1 0]"], "change_in_formation_energy_meV": [-10, 0, -25], "mean_distance_from_Al_to_its_4_nearest_O_Å": [1.762, 1.762, 1.762], "mean_distance_from_H_to_its_1_nearest_O_Å": [0.976, 0.975, 0.976]}, "(+1/0)_above_the_valence_band_eV": [0.598, 0.597, 0.589]}}, "run_times": ["HSE06 relaxation and search for lower states of the perfect supercell, in the DFT code (126 atoms): 28 s on one H200.", "HSE06 relaxation and search for lower states, in the DFT code, 2 runs (127 atoms): 27 to 41 s each on one H100.", "HSE06 relaxations and searches for lower states under strain of the perfect supercell, in the DFT code, 5 runs (126 atoms): 38 to 70 s each on one H200.", "HSE06 relaxations and searches for lower states under strain, in the DFT code, 2 runs (127 atoms): 152 to 200 s each on one H100.", "DD-r²SCAN relaxation and search for lower states of the perfect supercell, in the DFT code (126 atoms): 34 s on one H200.", "DD-r²SCAN relaxation and search for lower states, in the DFT code, 2 runs (127 atoms): 37 to 54 s each on one H100.", "r²SCAN relaxation and search for lower states of the perfect supercell, in the DFT code (126 atoms): 163 s on 8 vCPUs (AMD EPYC).", "r²SCAN relaxation and search for lower states, in the DFT code, 2 runs (127 atoms): 150 to 467 s each on 8 vCPUs (AMD EPYC 9755).", "HSEsol relaxation and search for lower states of the perfect supercell, in the DFT code (126 atoms): 31 s on one H200.", "HSEsol relaxation and search for lower states, in the DFT code, 2 runs (127 atoms): 36 to 50 s each on one H100."]}